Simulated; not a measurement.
{"property": "local vibrational modes of a defect", "host": "Hf₀.₅Zr₀.₅O₂ in hafnia's polar orthorhombic form, with Hf and Zr in alternate (001) planes", "formula": "HfZrO4", "defect": "C on a site of O paired with Y on a site of Zr", "symbol": "C_O–Y_Zr", "charge": "+2", "space_group_of_the_host": "Pc", "series": ["Local modes of C on a site of O paired with another defect, in Hf₀.₅Zr₀.₅O₂ in hafnia's polar orthorhombic form, with Hf and Zr in alternate (001) planes", "Local modes of C_O–Y_Zr in Hf₀.₅Zr₀.₅O₂ in hafnia's polar orthorhombic form, with Hf and Zr in alternate (001) planes, by charge", "Local modes of C_O–Y_Zr(+2) across hosts"], "method": "Every value is calculated by DFT, and not measured, in the plane-wave PAW program VASP 6.6.1, and is in the meta-GGA r²SCAN unless it's under another method's name. The cell has 96 sites, on the lattice of r²SCAN in our DFT code, with one mean-value k-point, a cutoff of 500 eV and the PAW files C_GW_new, Hf_sv_GW, O_GW_new, Y_sv and Zr_sv_GW. Its charge has a uniform background, and its forces no correction for that. Each run began with a rough one in PBEsol, from neutral atoms, whose mismatch in charge can set off a BRMIX warning there. The form and spin that it starts from were the lowest at this charge in HSE06, in a search of many sites, shapes and spins in our DFT code, on an earlier build, in which this charge is stable for some Fermi levels. That leaves out states whose carrier spreads into the host's bands. Such a search misses a lower form in about 4% of cases. r²SCAN relaxed that start, and moved the light atom (C#1) by ±0.02 Å along three axes. The other force constants began as the perfect supercell's in r²SCAN, with guessed springs for new bonds. Those that a local mode needs were then calculated, by further moves along it, until at least 95% of it lay along calculated moves. That analysis is by our own code. To compare methods, the screened hybrid HSE06 and the GGAs PBEsol and RPBE were each set to relax the defect in that cell, and to move it there along the highest of those modes, up to three (only the highest of a degenerate set), allowing for a small change in their shape. All keep that one lattice. Each method's own would change its values. There is no dispersion term, spin–orbit coupling, temperature or zero-point expansion of the lattice.", "lab_check": "For modes of heavier atoms, r²SCAN passed a check against 45 measured lines in semiconductors, with none in an oxide. It found no mode for one. Its harmonic values of the rest were 2.0% off on average and 9% at worst, and its changes between defects in one host were 8% off, with the right sign in 269 of the 270 that were over 3%. HSE06 was about 2% off, and PBEsol and RPBE 3 to 4% too low. Over both H and heavier atoms, 45 isotope shifts were 4.6% off. Most of the measured lines were read in abstracts, reviews and tables, and no mode in a gap of the host's bands was among them.", "known_error": "In 95 defects in oxides, nitrides and other crystals with wide gaps, a cell of about twice this size changed local modes by 0.5% on average and 2.6% at most, but for one that relaxed otherwise. A 2×2×2 k-mesh changed those of about 120 defects by 0.2% on average and 3% at most. Harder PAW files at 950 eV changed 115 defects' modes by 0.5% on average and 7% at most. Moving every atom changed three defects' by at most 0.2%. A mode near a band's edge can count as local in one cell and not in another, and one can be missed if it's weakly localised, above all in a gap, or if it lies mostly on a displaced neighbour. Under 1,000 cm⁻¹ HSE06's values, which come from its forces, are now and then rough. ", "definitions": "A local mode here lies outside the perfect crystal's phonon bands (over 1% above their top, or in a gap and 2.5% clear of them), and has at least 30% of its kinetic energy on the light atoms and their neighbours. The defect's other atoms may have modes of their own, which are given apart, and only where they were calculated and lie over 2% above the bands. The point group is that of the atoms within about 3 Å of the defect, to 0.05 Å. Modes that it makes degenerate are given as one, at their mean, since the cell's shape and its k-points can split them, and can lower the point group too. Wavenumbers are harmonic unless they're called anharmonic, and are for each element's commonest isotope. Whether a mode shows in infrared absorption or Raman scattering isn't calculated. A light atom's force constants and own wavenumbers are with every other atom held, along its three principal axes, and aren't lines of a spectrum. Its quartiles are those of the wavenumbers among which its kinetic energy along that axis is shared once all atoms move. Inside the host's bands these are rough, since they rest mostly on the perfect crystal's force constants, and are no sharp lines. A small v is a vacancy.", "structure_in_r²SCAN": {"shape": "One C lies between the sites, with 2 O at 1.39 Å, 1 Hf at 2.26 Å and 2 Zr at 2.35 to 2.77 Å. One Y lies on a 7-fold site of Zr, with 7 O at 2.13 to 2.91 Å. A 4-fold site of O is empty, 1.53 Å from the C and 2.34 Å from the Y. Those two atoms are 3.24 Å apart.", "point_group": "C1", "atoms_Å": {"C#1": "0.000 0.000 0.000", "O#2": "1.283 0.484 0.247", "O#3": "-0.886 1.068 0.112", "Hf#4": "1.215 -0.474 -1.845", "Zr#5": "-2.008 -0.517 1.112", "Zr#6": "0.816 2.430 1.055", "Y#7": "0.886 -2.939 1.036"}, "largest_force_left_eV/Å": 0.005}, "electrons_in_r²SCAN": {"net_spin_μB": 1, "moments_in_the_atoms'_spheres_μB": {"C#1": 0.37, "O#2": 0.07, "O#3": 0.06, "Hf#4": 0.11, "Zr#5": 0.06}, "least_gap_within_one_spin_at_the_k_point_eV": 2.95, "energies_of_other_net_spins_above_it_unrelaxed_eV": {"3 μB": 4.54}}, "top_of_the_host's_phonon_bands_in_r²SCAN": "784 cm⁻¹, from the force constants of a perfect cell of 144 sites. Those lack the long-range field of the longest longitudinal optical waves, which may lie higher, or in a gap. Without that field a gap among the optical bands can also close, and a mode in it then isn't listed.", "local_modes": [{"r²SCAN_wavenumber_cm⁻¹": 1053, "degeneracy": 1, "lies": "34% above the host's phonon bands", "shares_of_its_kinetic_energy": {"C#1": 0.6, "O#3": 0.2, "O#2": 0.19}, "moves_for_a_longest_of_1": {"C#1": "-0.25 -0.93 -0.25", "O#2": "0.37 0.29 0.13", "O#3": "-0.20 0.46 0.02"}, "changes_of_bonds_with_those_moves": {"C#1–O#3": 1.06, "C#1–O#2": 1.06, "C#1–Hf#4": -0.28, "C#1–Zr#5": -0.31, "C#1–Zr#6": 1.0}, "isotopes_in_r²SCAN": [{"change": "¹³C in place of ¹²C at C#1", "wavenumber_cm⁻¹": 1029, "shift_cm⁻¹": -24.5}], "by_method_cm⁻¹": {"r²SCAN": 1053, "HSE06": 1102, "PBEsol": 1043, "RPBE": 1028}, "methods'_range_as_%_of_their_mean": 7.0}, {"r²SCAN_wavenumber_cm⁻¹": 990, "degeneracy": 1, "lies": "26% above the host's phonon bands", "motion": "C#1 moves to and fro between O#3 and O#2, lengthening one distance as it shortens the other: an asymmetric stretch.", "shares_of_its_kinetic_energy": {"C#1": 0.65, "O#3": 0.16, "O#2": 0.16}, "moves_for_a_longest_of_1": {"C#1": "-0.97 0.21 0.08", "O#2": "0.39 0.14 0.10", "O#3": "0.25 -0.35 0.02"}, "changes_of_bonds_with_those_moves": {"C#1–O#3": -1.22, "C#1–O#2": 1.23, "C#1–Hf#4": 0.65, "C#1–Zr#5": -0.85}, "isotopes_in_r²SCAN": [{"change": "¹³C in place of ¹²C at C#1", "wavenumber_cm⁻¹": 965, "shift_cm⁻¹": -25.2}], "by_method_cm⁻¹": {"r²SCAN": 990, "HSE06": 1053, "PBEsol": 1011, "RPBE": 977}, "methods'_range_as_%_of_their_mean": 7.6}], "light_atoms_in_r²SCAN": [{"atom": "C#1", "neighbours_Å": {"O#3": 1.393, "O#2": 1.393, "Hf#4": 2.26, "Zr#5": 2.353, "Zr#6": 2.772}, "principal_axes": [{"axis": "0.38 0.89 0.24", "force_constant_eV/Å²": 33.1, "own_wavenumber_cm⁻¹": 866, "quartiles_cm⁻¹": [480, 1050, 1050]}, {"axis": "-0.92 0.34 0.19", "force_constant_eV/Å²": 29.9, "own_wavenumber_cm⁻¹": 824, "quartiles_cm⁻¹": [350, 990, 990]}, {"axis": "-0.08 0.29 -0.95", "force_constant_eV/Å²": 10.8, "own_wavenumber_cm⁻¹": 495, "quartiles_cm⁻¹": [430, 510, 550]}]}], "bonds_by_method_Å": {"mean from C#1 to O#3 and O#2": {"r²SCAN": 1.393, "HSE06": 1.381, "PBEsol": 1.388, "RPBE": 1.399}}, "host_crystal": {"primitive_cell_Å": ["0.0000 5.0511 0.0000", "-0.0077 0.0000 5.0781", "5.2654 0.0000 -0.0080"], "supercell_matrices": {"96 sites": [[0, 0, 2], [1, 2, 0], [-2, 0, 1]]}}, "run_times": ["r²SCAN relaxation, force constants and local modes, in VASP, in the small cell (96 atoms): 6,068 s on 16 vCPUs (AMD EPYC).", "HSE06 relaxation and displacements, in VASP, in the small cell (96 atoms): 12,307 s on 32 vCPUs (AMD EPYC).", "PBEsol relaxation and displacements, in VASP, in the small cell (96 atoms): 1,538 s on 16 vCPUs (AMD EPYC).", "RPBE relaxation and displacements, in VASP, in the small cell (96 atoms): 2,526 s on 16 vCPUs (Intel Xeon).", "r²SCAN single point at another spin, in VASP, in the small cell (96 atoms): 774 s on 16 vCPUs (AMD EPYC)."]}